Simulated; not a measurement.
{"series": "Wet etching of Si(OH)₃–OSiH₃ by HF₂⁻", "what_changes": "the number of explicit waters", "about": "These values are gathered from the members' own records, and the series may have further members that aren't given here. A pair of members is compared in the methods that have both. The methods disagree on it if two put it in opposite orders, each by more than any stated margin, and it's otherwise too close to tell if one is within that margin. Signs are counted likewise. A percentage is null where the mean size is within the margin. Agreement between methods doesn't show that they're right.", "quantities": [{"quantity": "the free-energy barrier at 25 °C, in kJ/mol, as the largest rise from the separate reactants, their complex or an intermediate", "methods_and_checks": ["Each cluster is a free molecule, whose name gives the bond that breaks after a dash, or as atoms 1 and 2 of its SMILES, and one step's rate isn't a film's etch rate. The functionals' values are def2-TZVPD single points by PySCF 2.15.1, in SMD water unless another continuum is named, on B3LYP-D4's structures, which a learned potential proposed, and with B3LYP-D4's vibrations. Any CCSD(T) is Psi4 1.11's DLPNO, with MP2's correction to the basis limit and ωB97M-V's solvation. The separate reactants are the cluster alone, and the etchant with its waters, each at 1 mol/L but for water, which is pure. Every method's barrier is along the path whose top is the lowest found by ωB97M-V, though it may start from a minimum beside that path, and every method's highest free energy is on that same path, which needn't be the lowest by the other methods. These calculations missed their check against measurements. ωB97M-V's barriers are 13 kJ/mol (17%) off on average for molecules in water, and order 49 of 53 clearly different pairs rightly, but its differences are about as far off as the measured ones are large. Against films' etch rates it's 27 kJ/mol (30%) off for Si, Ge and their compounds, and 44 (54%) too low for metals' oxides. It orders only 24 of 35 clear pairs of films rightly, and wrongly makes nitride faster than silica in dilute HF, and Ge slower than Si in H₂O₂.", {"for": ["no further water molecules", "1 further water molecule"], "about": "The continuum alone hydrates a small ion too weakly, so with few waters the separate reactants lie too high, by tens of kJ/mol where there are none, and the levels above them are too low. The barrier can still be much higher, with so little water to carry a proton or hydrate the group that leaves."}], "members": [{"member": "no further water molecules", "note": "Associative.", "ωB97M-V": 35.7, "PBE0-D3(BJ)": 40.8, "r²SCAN-D4": 37.3, "LC-ωPBE-D3(BJ)": 39.3, "CCSD(T)": 35.8, "ωB97M-V in C-PCM": 38.4}, {"member": "1 further water molecule", "note": "Associative.", "ωB97M-V": 38.4, "PBE0-D3(BJ)": 44.3, "r²SCAN-D4": 37.5, "LC-ωPBE-D3(BJ)": 46.6, "CCSD(T)": 41.0, "ωB97M-V in C-PCM": 41.2}, {"member": "2 further water molecules", "note": "Associative.", "ωB97M-V": 50.0, "PBE0-D3(BJ)": 55.2, "r²SCAN-D4": 46.8, "LC-ωPBE-D3(BJ)": 59.8, "CCSD(T)": 55.7, "ωB97M-V in C-PCM": 47.9}, {"member": "3 further water molecules", "note": "Associative.", "ωB97M-V": 54.3, "PBE0-D3(BJ)": 54.3, "r²SCAN-D4": 41.3, "LC-ωPBE-D3(BJ)": 61.2, "CCSD(T)": 66.5, "ωB97M-V in C-PCM": 50.2}, {"member": "4 further water molecules", "note": "Associative.", "ωB97M-V": 59.3, "PBE0-D3(BJ)": 58.6, "r²SCAN-D4": 48.7, "LC-ωPBE-D3(BJ)": 66.3, "ωB97M-V in C-PCM": 59.2}, {"member": "6 further water molecules", "note": "Associative.", "ωB97M-V": 56.1, "PBE0-D3(BJ)": 54.6, "r²SCAN-D4": 45.8, "LC-ωPBE-D3(BJ)": 58.1, "ωB97M-V in C-PCM": 60.8}], "agreement": {"margin": 4.0, "all methods": {"on_each_member's_sign": {"agree": 6, "disagree": 0}, "on_each_pair's_order": {"agree": 7, "disagree": 1, "too_close_to_tell": 7}}, "PBE0-D3(BJ) against ωB97M-V": {"on_each_member's_sign": {"agree": 6, "disagree": 0}, "on_each_pair's_order": {"agree": 9, "disagree": 0, "too_close_to_tell": 6}, "mean_difference": 2.33, "mean_absolute_difference_as_percent_of_the_mean_size": 6.3, "mean_absolute_difference_in_changes_between_members_as_percent_of_their_mean_size": 34.1}, "r²SCAN-D4 against ωB97M-V": {"on_each_member's_sign": {"agree": 6, "disagree": 0}, "on_each_pair's_order": {"agree": 7, "disagree": 1, "too_close_to_tell": 7}, "mean_difference": -6.07, "mean_absolute_difference_as_percent_of_the_mean_size": 13.5, "mean_absolute_difference_in_changes_between_members_as_percent_of_their_mean_size": 62.3}, "LC-ωPBE-D3(BJ) against ωB97M-V": {"on_each_member's_sign": {"agree": 6, "disagree": 0}, "on_each_pair's_order": {"agree": 10, "disagree": 0, "too_close_to_tell": 5}, "mean_difference": 6.25, "mean_absolute_difference_as_percent_of_the_mean_size": 12.8, "mean_absolute_difference_in_changes_between_members_as_percent_of_their_mean_size": 30.2}, "ωB97M-V in C-PCM against ωB97M-V": {"on_each_member's_sign": {"agree": 6, "disagree": 0}, "on_each_pair's_order": {"agree": 11, "disagree": 0, "too_close_to_tell": 4}, "mean_difference": 0.65, "mean_absolute_difference_as_percent_of_the_mean_size": 5.6, "mean_absolute_difference_in_changes_between_members_as_percent_of_their_mean_size": 35.1}, "CCSD(T) against ωB97M-V": {"on_each_member's_sign": {"agree": 4, "disagree": 0}, "on_each_pair's_order": {"agree": 5, "disagree": 0, "too_close_to_tell": 1}, "mean_difference": 5.15, "mean_absolute_difference_as_percent_of_the_mean_size": 11.5, "mean_absolute_difference_in_changes_between_members_as_percent_of_their_mean_size": 58.5}}}, {"quantity": "the path's highest free energy above the separate reactants at 25 °C, in kJ/mol", "methods_and_checks": ["Each cluster is a free molecule, whose name gives the bond that breaks after a dash, or as atoms 1 and 2 of its SMILES, and one step's rate isn't a film's etch rate. The functionals' values are def2-TZVPD single points by PySCF 2.15.1, in SMD water unless another continuum is named, on B3LYP-D4's structures, which a learned potential proposed, and with B3LYP-D4's vibrations. Any CCSD(T) is Psi4 1.11's DLPNO, with MP2's correction to the basis limit and ωB97M-V's solvation. The separate reactants are the cluster alone, and the etchant with its waters, each at 1 mol/L but for water, which is pure. Every method's barrier is along the path whose top is the lowest found by ωB97M-V, though it may start from a minimum beside that path, and every method's highest free energy is on that same path, which needn't be the lowest by the other methods. These calculations missed their check against measurements. ωB97M-V's barriers are 13 kJ/mol (17%) off on average for molecules in water, and order 49 of 53 clearly different pairs rightly, but its differences are about as far off as the measured ones are large. Against films' etch rates it's 27 kJ/mol (30%) off for Si, Ge and their compounds, and 44 (54%) too low for metals' oxides. It orders only 24 of 35 clear pairs of films rightly, and wrongly makes nitride faster than silica in dilute HF, and Ge slower than Si in H₂O₂.", {"for": ["no further water molecules", "1 further water molecule"], "about": "The continuum alone hydrates a small ion too weakly, so with few waters the separate reactants lie too high, by tens of kJ/mol where there are none, and the levels above them are too low. The barrier can still be much higher, with so little water to carry a proton or hydrate the group that leaves."}], "members": [{"member": "no further water molecules", "ωB97M-V": 28.0, "PBE0-D3(BJ)": 31.7, "r²SCAN-D4": 22.1, "LC-ωPBE-D3(BJ)": 37.2, "CCSD(T)": 28.8, "ωB97M-V in C-PCM": 31.1}, {"member": "1 further water molecule", "ωB97M-V": 38.4, "PBE0-D3(BJ)": 44.3, "r²SCAN-D4": 35.3, "LC-ωPBE-D3(BJ)": 46.6, "CCSD(T)": 41.0, "ωB97M-V in C-PCM": 41.2}, {"member": "2 further water molecules", "ωB97M-V": 50.0, "PBE0-D3(BJ)": 55.2, "r²SCAN-D4": 46.8, "LC-ωPBE-D3(BJ)": 59.8, "CCSD(T)": 55.7, "ωB97M-V in C-PCM": 47.9}, {"member": "3 further water molecules", "ωB97M-V": 54.3, "PBE0-D3(BJ)": 54.3, "r²SCAN-D4": 41.3, "LC-ωPBE-D3(BJ)": 61.2, "CCSD(T)": 66.5, "ωB97M-V in C-PCM": 50.2}, {"member": "4 further water molecules", "ωB97M-V": 59.3, "PBE0-D3(BJ)": 58.6, "r²SCAN-D4": 48.7, "LC-ωPBE-D3(BJ)": 66.3, "ωB97M-V in C-PCM": 59.2}, {"member": "6 further water molecules", "ωB97M-V": 56.1, "PBE0-D3(BJ)": 54.6, "r²SCAN-D4": 45.8, "LC-ωPBE-D3(BJ)": 58.1, "ωB97M-V in C-PCM": 60.8}], "agreement": {"margin": 4.0, "all methods": {"on_each_member's_sign": {"agree": 6, "disagree": 0}, "on_each_pair's_order": {"agree": 10, "disagree": 1, "too_close_to_tell": 4}}, "PBE0-D3(BJ) against ωB97M-V": {"on_each_member's_sign": {"agree": 6, "disagree": 0}, "on_each_pair's_order": {"agree": 10, "disagree": 0, "too_close_to_tell": 5}, "mean_difference": 2.1, "mean_absolute_difference_as_percent_of_the_mean_size": 5.9, "mean_absolute_difference_in_changes_between_members_as_percent_of_their_mean_size": 27.3}, "r²SCAN-D4 against ωB97M-V": {"on_each_member's_sign": {"agree": 6, "disagree": 0}, "on_each_pair's_order": {"agree": 10, "disagree": 1, "too_close_to_tell": 4}, "mean_difference": -7.68, "mean_absolute_difference_as_percent_of_the_mean_size": 16.1, "mean_absolute_difference_in_changes_between_members_as_percent_of_their_mean_size": 35.6}, "LC-ωPBE-D3(BJ) against ωB97M-V": {"on_each_member's_sign": {"agree": 6, "disagree": 0}, "on_each_pair's_order": {"agree": 11, "disagree": 0, "too_close_to_tell": 4}, "mean_difference": 7.18, "mean_absolute_difference_as_percent_of_the_mean_size": 15.1, "mean_absolute_difference_in_changes_between_members_as_percent_of_their_mean_size": 22.0}, "ωB97M-V in C-PCM against ωB97M-V": {"on_each_member's_sign": {"agree": 6, "disagree": 0}, "on_each_pair's_order": {"agree": 12, "disagree": 0, "too_close_to_tell": 3}, "mean_difference": 0.717, "mean_absolute_difference_as_percent_of_the_mean_size": 5.9, "mean_absolute_difference_in_changes_between_members_as_percent_of_their_mean_size": 29.2}, "CCSD(T) against ωB97M-V": {"on_each_member's_sign": {"agree": 4, "disagree": 0}, "on_each_pair's_order": {"agree": 6, "disagree": 0}, "mean_difference": 5.33, "mean_absolute_difference_as_percent_of_the_mean_size": 12.5, "mean_absolute_difference_in_changes_between_members_as_percent_of_their_mean_size": 41.2}}}]}